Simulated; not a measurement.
{"reaction": "Ni(EtCp)2 + CH3 → Ni(cyclo[C(CH2CH2)CHCHCHCH])(EtCp) + CH4", "what": "Abstraction in the gas: CH3 takes H from C.", "abbreviations": {"EtCp": "ethylcyclopentadienyl, C7H9"}, "about": "One reaction of two uncharged molecules in the gas. The first is a precursor for atomic layer or chemical vapour deposition, a fragment of one or the product of its earlier exchanges, and the other a co-reactant, etchant, by-product or radical that it may meet. Such reactions run where doses overlap, and are only analogues of those on a surface. The reaction was listed by rule, so the same pair may react faster in another way, and its molecules may never have been made. Each is taken as a monomer, though some, such as BH3 and many of Al's, dimerise. Formulas show which atoms are joined, and no multiple bonds.", "method": {"program": "PySCF 2.15.1, in Gaussian basis sets with density fitting. Elements beyond Kr have scalar-relativistic core potentials, and lighter ones no relativity.", "search": "The learned potential OrbMol-v2 searched each molecule's shapes, conformers and spins. It sought the path from random guesses with the bonds half made, and by drawing the free molecules together, and followed each saddle down on both sides. Isomers of one complex are taken to interconvert freely.", "structures": "The lowest few forms of each molecule and the lowest path's saddles were relaxed in ωB97X-D3(BJ), in def2-TZVP with def2-SVP on C and H. So were that path's intermediates, and the reactants' complex and the deepest one where the potential binds them by over 34 kJ/mol, in one whole spin. That functional also gave the harmonic vibrations (by finite differences), the dipoles, the Mayer bond orders and the Hirshfeld charges, whose free atoms are spherical, spin-restricted Hartree–Fock ones.", "energies": "Single points on those structures in def2-TZVPD, with no counterpoise correction. ωB97M-V is the main method, and each molecule has the spin that is lowest in it. Open shells are unrestricted, and so is a singlet saddle, pair's complex or molecule with a partly filled d shell, where ωB97X-D3(BJ) finds that lower. Those states were tested for stability only in that functional, from which the others start. The d⁰ molecules of Cr, Ru and Os were tested too, unless a doubt says otherwise, but are taken as open shells only where all four functionals prefer that by 8 kJ/mol or more, since exact exchange favours it. Other singlet molecules are restricted and untested. r²SCAN has no exact exchange, and usually puts barriers too low. Spin–orbit coupling is left out, but for the levels of free O, OH and halogen atoms, which are from separate first-order PBE0 runs in our DFT code.", "thermal_terms": "Ideal gases at 1 bar, of rigid rotors with unscaled harmonic vibrations, each in one conformer. The entropy of modes under about 100 cm⁻¹ is damped by Grimme's formula. All the methods share these terms.", "rates": "Transition-state theory from the free reactants over each saddle, with Eckart's tunnelling. That is in series with their meeting, as hard spheres 5 Å across, and with the products' parting, by detailed balance with such a meeting (or for a single product, with its falling apart at kT/h). They're forward rates, in the limit of high pressure, with any complex in a steady state. An error of 10 kJ/mol changes one eightfold at 300 °C. The shared entropies' error can be tenfold too, and isn't in the spread."}, "known_errors": ["Against measurements on small molecules, ωB97M-V missed three of our five marks. Its reaction enthalpies are off by 7 kJ/mol on average (8%) in 27 cases with no transition metal, which passed, and by 20 (24%) in 14 with one, which missed. Its 16 rates of abstraction are off threefold on average, which passed. Its 12 other rates are off twentyfold, and their changes between like cases by 106%, which missed. The worst are its only two of transition metals: Ti(NMe2)4 with NH3 is ten million times too slow, for no known reason, and Fe(CO)4 with H2, which changes spin, 20,000 times too fast. Its 20 activation energies are off by 7 kJ/mol (42%), which missed. In that order CCSD(T), which lacks that Ti case, is off by 6%, 16%, elevenfold, eightfold and 21%. Four more cases have no calculated rate. Nearly all the rates are of silanes and germanes, and none is of Mo, W, Ru, Rh or Ir, nor of an exchange between centres, a silylation, an addition to an oxo or a transfer of O.", "In 47 random cases with a rate, most of them small, a separate search from other random starts gave one over ten times higher in 1 (2%), by 300,000 times, and over ten times lower in 2.", "DFT refines only the potential's lowest saddle for a stage, unless that fails. "], "molecules": {"Ni(EtCp)2": {"spin": "triplet", "other_spins_over_it_kJ_mol": {"singlet, as one determinant that mixes spins (⟨S²⟩ is 1.01 in ωB97M-V), so the pure spin's gap can be twice this": {"ωB97M-V": 42.8, "PW6B95-D3(BJ)": 38.4, "PBE0-D3(BJ)": 39.2, "r²SCAN-D4": 33.1}}, "reacting_bonds": ["C–H 1.10 Å, order 0.97"], "charges_e": ["Ni +0.22", "C -0.12"], "dipole_D": 0.49, "symmetry_number": 1}, "CH3": {"spin": "doublet", "dipole_D": 0.0, "symmetry_number": 6}, "Ni(cyclo[C(CH2CH2)CHCHCHCH])(EtCp)": {"spin": "doublet", "charges_e": ["Ni +0.19"], "dipole_D": 2.03, "symmetry_number": 1}, "CH4": {"spin": "singlet", "reacting_bonds": ["C–H 1.10 Å, order 1.00"], "dipole_D": 0.0, "symmetry_number": 12}}, "reaction_enthalpy_at_298_K_kJ_mol": {"ωB97M-V": -8.3, "PW6B95-D3(BJ)": -20.1, "PBE0-D3(BJ)": -20.2, "r²SCAN-D4": -50.7, "range": "42.4 kJ/mol, 171% of their mean size", "signs": "agree"}, "of_which_zero_point_kJ_mol": 7.8, "reaction_entropy_at_298_K_J_mol_K": -30.8, "ωB97M-V_reaction_free_energy_at_1_bar_kJ_mol": {"100 °C": 2.9, "200 °C": 5.7, "300 °C": 8.5, "400 °C": 11.3}, "paths": [{"whole_spin": "doublet", "tries": 224, "path": "The lowest found. A lower one may exist.", "stages": [{"saddle_between": "the reactants' complex and the products' complex, by descents on the potential, whose saddle is like this one", "imaginary_mode_cm-1": "1826i", "enthalpy_over_the_free_reactants_at_298_K_kJ_mol": {"ωB97M-V": 53.2, "PW6B95-D3(BJ)": 43.6, "PBE0-D3(BJ)": 39.1, "r²SCAN-D4": 38.9, "range": "14.3 kJ/mol, 33% of their mean size", "signs": "agree"}, "of_which_zero_point_kJ_mol": -3.3, "entropy_at_298_K_J_mol_K": -148.8, "parting": ["C–H 1.32 Å, order 0.53"], "forming": ["C–H 1.37 Å, order 0.53"], "charge_on_the_first_reactants_atoms_e": 0.03, "spin_on_them": 1.49, "structure_Å": "Ni 0.00 0.00 0.00; C 1.58 2.82 -2.11; H 2.34 3.10 -2.86; H 1.07 3.75 -1.79; H 2.09 2.41 -1.23; C 0.59 1.82 -2.69; H 0.06 2.28 -3.55; H 1.13 0.95 -3.11; C -0.43 1.31 -1.70; C -1.19 0.11 -1.83; H -1.10 -0.61 -2.64; C -2.08 0.01 -0.72; H -2.77 -0.80 -0.52; C -1.87 1.15 0.11; H -2.37 1.37 1.05; C -0.85 1.95 -0.50; H -0.46 2.89 -0.10; C 3.51 -0.66 -1.97; H 3.19 0.39 -2.01; H 3.99 -0.96 -2.91; H 4.51 -0.66 -1.09; C 2.47 -1.63 -1.47; H 2.93 -2.63 -1.35; H 1.68 -1.76 -2.24; C 1.81 -1.24 -0.16; C 0.79 -1.98 0.50; H 0.33 -2.90 0.13; C 0.45 -1.31 1.70; H -0.31 -1.62 2.42; C 1.26 -0.14 1.79; H 1.23 0.60 2.59; C 2.10 -0.10 0.64; H 2.84 0.67 0.42; C 5.50 -0.74 -0.15; H 5.05 -1.30 0.68; H 6.32 -1.27 -0.64; H 5.74 0.30 0.11"}], "lowest_complexes_found": [{"what": "the reactants' complex", "enthalpy_over_the_free_reactants_at_298_K_kJ_mol": {"ωB97M-V": -25.7, "PW6B95-D3(BJ)": -31.5, "PBE0-D3(BJ)": -37.6, "r²SCAN-D4": -70.2, "range": "44.5 kJ/mol, 108% of their mean size", "signs": "agree"}, "entropy_at_298_K_J_mol_K": -163.6, "parting": ["C–H 1.10 Å, order 0.97"], "forming": ["C–H 3.53 Å, order 0.00"], "other_bonds_between_the_two": ["Ni–C 1.93 Å, order 1.01"], "charge_on_the_first_reactants_atoms_e": 0.09, "spin_on_them": 1.08}]}], "rates": {"°C": [100, 200, 300, 400], "log10_rate_constant_cm3_per_molecule_and_s": {"ωB97M-V": [-20.6, -19.3, -18.4, -17.7], "PW6B95-D3(BJ)": [-19.3, -18.3, -17.6, -17.0], "PBE0-D3(BJ)": [-18.7, -17.8, -17.1, -16.6], "r²SCAN-D4": [-18.6, -17.8, -17.1, -16.6], "range": [2.0, 1.5, 1.3, 1.1]}, "ωB97M-V_log10_chance_per_collision": [-11.3, -10.2, -9.3, -8.6], "ωB97M-V_limited_at_300_°C_by": "a saddle", "ωB97M-V_tunnelling_factor_at_the_highest_saddle": [13.0, 4.4, 2.7, 2.0]}, "doubts": ["Some of these results are doubtful; see the notes after them."], "notes_on_the_results": {"doubts": ["The doublet saddle mixes spins (⟨S²⟩ is 1.77 in ωB97M-V, for 0.75), so one determinant describes it poorly, and nothing was projected out."]}, "run_times": ["search over shapes, conformers and spins, with the learned potential OrbMol-v2, 2 runs (32 to 33 atoms): 312 to 515 s each on 16 vCPUs (AMD EPYC).", "ωB97X-D3(BJ) relaxations and vibrations, and single points in four functionals, in PySCF, 2 runs (32 to 33 atoms): 8,956 to 10,447 s each on 16 vCPUs (AMD EPYC, Intel Xeon).", "search over shapes, conformers and spins, with the learned potential OrbMol-v2, 2 runs (4 to 5 atoms): 9 to 13 s each on 4 vCPUs (AMD EPYC, Intel Xeon).", "ωB97X-D3(BJ) relaxations and vibrations, and single points in four functionals, in PySCF, 2 runs (4 to 5 atoms): 15 to 17 s each on 4 vCPUs (AMD EPYC).", "search for a reaction's path, with the learned potential OrbMol-v2, 2 runs (37 atoms): 2,194 to 2,479 s each on 16 vCPUs (AMD EPYC).", "ωB97X-D3(BJ) saddle search and vibrations, and single points in four functionals, in PySCF (37 atoms): 14,580 s on 16 vCPUs (AMD EPYC).", "ωB97X-D3(BJ) relaxation of a complex, its vibrations, and single points in four functionals, in PySCF (37 atoms): 14,597 s on 16 vCPUs (AMD EPYC)."]}